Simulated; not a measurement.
{"series": "Ordered monolayers: R–PO(OH)₂ → RPO₃H* + ½ H₂; bare Co(0001); 4.76 molecules per nm²", "what_changes": "the tail", "about": "These values are gathered from the members' own records, and the series may have further members that aren't given here. A pair of members is compared in the methods that have both. The methods disagree on it if two put it in opposite orders, each by more than any stated margin, and it's otherwise too close to tell if one is within that margin. Signs are counted likewise. A percentage is null where the mean size is within the margin. Agreement between methods doesn't show that they're right.", "quantities": [{"quantity": "the energy of the equation, per molecule, in eV", "methods_and_checks": ["Plane-wave PAW DFT in VASP 6.6.1, at 0 K with no vibrations. rev-vdW-DF2 relaxed the structures, and r²SCAN+rVV10, optB88-vdW and BEEF-vdW are single points on those. These calculations missed our marks against measured monolayers, as their changes of work function are off by 69 to 87%, mostly too negative, and their energies are unchecked. A second, harder search of 55 random layers found a packing over 0.1 eV lower for 3 of them, by up to 0.3 eV (16%). It moved their changes of work function, which depend strongly on the packing, by about 0.14 eV (12%) on average, and by up to 1.6 eV."], "members": [{"member": "R = ethyl", "rev-vdW-DF2": -1.83, "r²SCAN+rVV10": -1.98, "optB88-vdW": -2.01, "BEEF-vdW": -1.25}, {"member": "R = butyl", "rev-vdW-DF2": -2.0, "r²SCAN+rVV10": -2.15, "optB88-vdW": -2.24, "BEEF-vdW": -1.37}, {"member": "R = phenyl", "rev-vdW-DF2": -1.96, "r²SCAN+rVV10": -2.16, "optB88-vdW": -2.21, "BEEF-vdW": -1.23}, {"member": "R = benzyl", "rev-vdW-DF2": -2.16, "r²SCAN+rVV10": -2.34, "optB88-vdW": -2.45, "BEEF-vdW": -1.43}, {"member": "R = octyl", "rev-vdW-DF2": -2.32, "r²SCAN+rVV10": -2.48, "optB88-vdW": -2.69, "BEEF-vdW": -1.72}, {"member": "R = 11-aminoundecyl", "rev-vdW-DF2": -2.66, "r²SCAN+rVV10": -2.78, "optB88-vdW": -3.16, "BEEF-vdW": -2.1}, {"member": "R = 11-hydroxyundecyl", "rev-vdW-DF2": -2.66, "r²SCAN+rVV10": -2.79, "optB88-vdW": -3.13, "BEEF-vdW": -2.03}, {"member": "R = undec-10-enyl", "rev-vdW-DF2": -2.52, "r²SCAN+rVV10": -2.66, "optB88-vdW": -2.97, "BEEF-vdW": -1.96}, {"member": "R = undecyl", "rev-vdW-DF2": -2.57, "r²SCAN+rVV10": -2.7, "optB88-vdW": -3.03, "BEEF-vdW": -1.91}, {"member": "R = 12,12,12-trifluorododecyl", "rev-vdW-DF2": -2.56, "r²SCAN+rVV10": -2.8, "optB88-vdW": -3.15, "BEEF-vdW": -1.77}, {"member": "R = biphenyl-4-yl", "rev-vdW-DF2": -2.24, "r²SCAN+rVV10": -2.45, "optB88-vdW": -2.63, "BEEF-vdW": -1.43}, {"member": "R = dodecyl", "rev-vdW-DF2": -2.64, "r²SCAN+rVV10": -2.77, "optB88-vdW": -3.13, "BEEF-vdW": -2.06}, {"member": "R = octadecyl", "rev-vdW-DF2": -3.15, "r²SCAN+rVV10": -3.27, "optB88-vdW": -3.89, "BEEF-vdW": -2.33}], "agreement": {"margin": 0.1, "all methods": {"on_each_member's_sign": {"agree": 13, "disagree": 0}, "on_each_pair's_order": {"agree": 57, "disagree": 2, "too_close_to_tell": 19}}, "r²SCAN+rVV10 against rev-vdW-DF2": {"on_each_member's_sign": {"agree": 13, "disagree": 0}, "on_each_pair's_order": {"agree": 63, "disagree": 0, "too_close_to_tell": 15}, "mean_difference": -0.158, "mean_absolute_difference_as_percent_of_the_mean_size": 6.6, "mean_absolute_difference_in_changes_between_members_as_percent_of_their_mean_size": 10.2}, "optB88-vdW against rev-vdW-DF2": {"on_each_member's_sign": {"agree": 13, "disagree": 0}, "on_each_pair's_order": {"agree": 63, "disagree": 0, "too_close_to_tell": 15}, "mean_difference": -0.417, "mean_absolute_difference_as_percent_of_the_mean_size": 17.3, "mean_absolute_difference_in_changes_between_members_as_percent_of_their_mean_size": 42.6}, "BEEF-vdW against rev-vdW-DF2": {"on_each_member's_sign": {"agree": 13, "disagree": 0}, "on_each_pair's_order": {"agree": 57, "disagree": 0, "too_close_to_tell": 21}, "mean_difference": 0.668, "mean_absolute_difference_as_percent_of_the_mean_size": 27.8, "mean_absolute_difference_in_changes_between_members_as_percent_of_their_mean_size": 26.8}}}, {"quantity": "the change of work function, in eV", "methods_and_checks": ["Plane-wave PAW DFT in VASP 6.6.1, at 0 K with no vibrations. rev-vdW-DF2 relaxed the structures, and r²SCAN+rVV10, optB88-vdW and BEEF-vdW are single points on those. These calculations missed our marks against measured monolayers, as their changes of work function are off by 69 to 87%, mostly too negative, and their energies are unchecked. A second, harder search of 55 random layers found a packing over 0.1 eV lower for 3 of them, by up to 0.3 eV (16%). It moved their changes of work function, which depend strongly on the packing, by about 0.14 eV (12%) on average, and by up to 1.6 eV."], "members": [{"member": "R = ethyl", "rev-vdW-DF2": -1.68, "r²SCAN+rVV10": -1.72, "optB88-vdW": -1.65, "BEEF-vdW": -1.48}, {"member": "R = butyl", "rev-vdW-DF2": -1.73, "r²SCAN+rVV10": -1.76, "optB88-vdW": -1.69, "BEEF-vdW": -1.54}, {"member": "R = phenyl", "rev-vdW-DF2": -2.62, "r²SCAN+rVV10": -2.66, "optB88-vdW": -2.55, "BEEF-vdW": -2.42}, {"member": "R = benzyl", "rev-vdW-DF2": -1.54, "r²SCAN+rVV10": -1.55, "optB88-vdW": -1.47, "BEEF-vdW": -1.37}, {"member": "R = octyl", "rev-vdW-DF2": -1.71, "r²SCAN+rVV10": -1.73, "optB88-vdW": -1.66, "BEEF-vdW": -1.51}, {"member": "R = 11-aminoundecyl", "rev-vdW-DF2": -2.16, "r²SCAN+rVV10": -2.2, "optB88-vdW": -2.1, "BEEF-vdW": -1.93}, {"member": "R = 11-hydroxyundecyl", "rev-vdW-DF2": -1.28, "r²SCAN+rVV10": -1.33, "optB88-vdW": -1.22, "BEEF-vdW": -1.08}, {"member": "R = undec-10-enyl", "rev-vdW-DF2": -1.34, "r²SCAN+rVV10": -1.34, "optB88-vdW": -1.29, "BEEF-vdW": -1.15}, {"member": "R = undecyl", "rev-vdW-DF2": -1.74, "r²SCAN+rVV10": -1.78, "optB88-vdW": -1.69, "BEEF-vdW": -1.55}, {"member": "R = 12,12,12-trifluorododecyl", "rev-vdW-DF2": -0.47, "r²SCAN+rVV10": -0.52, "optB88-vdW": -0.41, "BEEF-vdW": -0.26}, {"member": "R = biphenyl-4-yl", "rev-vdW-DF2": -2.63, "r²SCAN+rVV10": -2.67, "optB88-vdW": -2.57, "BEEF-vdW": -2.44}, {"member": "R = dodecyl", "rev-vdW-DF2": -1.71, "r²SCAN+rVV10": -1.75, "optB88-vdW": -1.66, "BEEF-vdW": -1.52}, {"member": "R = octadecyl", "rev-vdW-DF2": -1.62, "r²SCAN+rVV10": -1.66, "optB88-vdW": -1.58, "BEEF-vdW": -1.43}], "agreement": {"margin": 0.3, "all methods": {"on_each_member's_sign": {"agree": 12, "disagree": 0, "too_close_to_tell": 1}, "on_each_pair's_order": {"agree": 52, "disagree": 0, "too_close_to_tell": 26}}, "r²SCAN+rVV10 against rev-vdW-DF2": {"on_each_member's_sign": {"agree": 13, "disagree": 0}, "on_each_pair's_order": {"agree": 52, "disagree": 0, "too_close_to_tell": 26}, "mean_difference": -0.0338, "mean_absolute_difference_as_percent_of_the_mean_size": 2.0, "mean_absolute_difference_in_changes_between_members_as_percent_of_their_mean_size": 2.6}, "optB88-vdW against rev-vdW-DF2": {"on_each_member's_sign": {"agree": 13, "disagree": 0}, "on_each_pair's_order": {"agree": 52, "disagree": 0, "too_close_to_tell": 26}, "mean_difference": 0.0531, "mean_absolute_difference_as_percent_of_the_mean_size": 3.1, "mean_absolute_difference_in_changes_between_members_as_percent_of_their_mean_size": 2.2}, "BEEF-vdW against rev-vdW-DF2": {"on_each_member's_sign": {"agree": 12, "disagree": 0, "too_close_to_tell": 1}, "on_each_pair's_order": {"agree": 52, "disagree": 0, "too_close_to_tell": 26}, "mean_difference": 0.196, "mean_absolute_difference_as_percent_of_the_mean_size": 11.5, "mean_absolute_difference_in_changes_between_members_as_percent_of_their_mean_size": 2.4}}}]}